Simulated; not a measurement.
{"property": "segregation of a dopant, solute or vacancy to a planar fault", "host": "InAs", "host_structure": "zinc-blende", "fault": "antiphase boundary on (1 1 0)", "guest": "Zn on a site of In, at a charge of −1", "series": ["Guests on sites of In at the antiphase boundary on (1 1 0) in zinc-blende InAs"], "definition": "A segregation energy is that of the cell with the guest at a site, less that with it at the reference, 7.5 Å from the fault's middle. A negative one means that the fault binds the guest. The two elements change places across the boundary, so that as built like atoms bond, as many of each. As the clean fault relaxed, its two sides moved 0.6 Å sideways from the ideal structure's. The cell has a uniform background of opposite charge, and no free carriers. The record is for this charge alone, which needn't be the stable one.", "method": "r²SCAN, with plane waves and PAW, in a fixed periodic cell of 128 sites, in which the faults lie 17 Å apart and the guest 10.6 Å from its images. The learned potential PET-MAD, which knows no charge, relaxed 16 starts, with the guest or its neighbours pushed off each site. r²SCAN relaxed every atom, from each ideal site, shaken and without symmetry. The plane waves faded out smoothly about a cutoff of 390 eV, with Gaussian smearing of 0.01 eV, and energies are taken to zero width. The k-mesh was 2×2×1, shifted off Γ. The DFT code's search for lower electronic states ran on each final structure, and included magnetic ones. HSE06 and PBEsol repeated the main sites as single points on r²SCAN's structures, at 300 and 300 eV. The structures were scaled by 0.996 for PBEsol, which brings the pure host to that functional's own volume. There is no spin–orbit coupling, and no vibration or temperature. Neighbours are listed out to 3.23 Å, or to 1.22 times the nearest one's distance if that is more.", "known_errors": "No segregation energy has been checked against a measurement. Wider or longer cells moved ten guests' energies by 0.003 eV (3%) on average, and at most by 0.019. A search with about three times the starts, and harder shakes, changed one of 32 cases drawn at random by over 0.01 eV: an interstitial H, by 0.08. None of those guests had a lone pair.", "segregation_energy_on_the_site_nearest_the_fault's_middle_eV": {"r2SCAN": 0.106, "HSE06": 0.134, "PBEsol": 0.082}, "agreement": "The methods agree on the sign. They span 0.052, or 48% of their mean size.", "lowest_site_near_the_fault": {"height_ang": -3.22, "segregation_energy_eV": {"r2SCAN": -0.016, "HSE06": -0.021, "PBEsol": -0.018}}, "sites": [{"height_ang": -1.04, "segregation_energy_eV": {"r2SCAN": 0.106, "HSE06": 0.134, "PBEsol": 0.082}, "r2SCAN": {"without_the_guest": {"neighbours_ang": "1 As at 2.645, 2 As at 2.674, 1 In at 2.766", "bader_charge_e": 0.59}, "neighbours_ang": "1 As at 2.471, 2 As at 2.487, 1 In at 2.597", "move_off_the_site_ang": 0.11, "bader_charge_e": 0.42, "gap_on_a_mesh_that_misses_the_band_edges_eV": 1.03}}, {"height_ang": -3.22, "segregation_energy_eV": {"r2SCAN": -0.016, "HSE06": -0.021, "PBEsol": -0.018}, "r2SCAN": {"without_the_guest": {"neighbours_ang": "2 As at 2.641, 1 As at 2.658, 1 As at 2.696", "bader_charge_e": 0.84}, "neighbours_ang": "2 As at 2.477, 1 As at 2.503, 1 As at 2.545", "move_off_the_site_ang": 0.02, "bader_charge_e": 0.61, "gap_on_a_mesh_that_misses_the_band_edges_eV": 1.11}}, {"height_ang": -5.46, "segregation_energy_eV": {"r2SCAN": -0.014}, "r2SCAN": {"without_the_guest": {"neighbours_ang": "2 As at 2.638, 2 As at 2.645", "bader_charge_e": 0.84}, "neighbours_ang": "2 As at 2.476, 2 As at 2.485", "move_off_the_site_ang": 0.01, "bader_charge_e": 0.6, "gap_on_a_mesh_that_misses_the_band_edges_eV": 1.17}}, {"height_ang": -7.54, "role": "the reference", "stands_at_eV": 0.0, "r2SCAN": {"without_the_guest": {"neighbours_ang": "3 As at 2.647, 1 As at 2.651", "bader_charge_e": 0.84}, "neighbours_ang": "2 As at 2.486, 2 As at 2.492", "move_off_the_site_ang": 0.01, "bader_charge_e": 0.61, "gap_on_a_mesh_that_misses_the_band_edges_eV": 1.24}}], "clean_fault_r2SCAN": {"energy_mJ_per_m2": 436, "expansion_along_the_normal_ang": 0.04, "volume_for_each_site_ang3": 28.57}, "perfect_crystal_r2SCAN": {"space_group": "F-43m (216)", "unstrained_cell_to_which_the_indices_refer": {"a_ang": 6.109, "b_ang": 6.109, "c_ang": 6.109, "alpha": 90.0, "beta": 90.0, "gamma": 90.0}, "bulk_modulus_at_fixed_shape_and_sites_GPa": 57, "unstrained_gap_eV": 0.09}, "structures_r2SCAN": {"about": "The atoms are those nearest the guest, in Å from it, with z along the fault's normal.", "cell_ang": [[8.64, -6.109, 0.0], [8.64, 6.109, 0.0], [0.0, 0.0, 34.639]], "at_a_height_of_-1.04_ang": ["Zn 0.000 0.000 0.000", "As 0.000 -1.374 -2.054", "As -2.051 1.406 0.038", "As 2.052 1.406 0.038", "In 0.000 -1.747 1.921", "As 2.155 2.612 2.174", "As -2.156 2.613 2.174", "In -2.122 -2.936 -2.074", "In 2.122 -2.936 -2.074", "In 4.276 -0.067 0.073", "In -4.276 -0.067 0.073", "In 0.000 0.020 -4.279", "In 2.162 3.096 -2.043", "In -2.162 3.096 -2.043", "As 0.000 -0.568 4.345", "As -2.115 -3.446 2.178", "As 2.115 -3.446 2.178", "In 0.000 4.192 2.142"], "at_the_reference": ["Zn 0.000 0.000 0.000", "As -2.036 1.425 -0.065", "As 2.036 1.425 -0.065", "As 0.000 -1.445 2.029", "As 0.000 -1.455 -2.023", "In -2.115 -3.013 2.054", "In 2.115 -3.014 2.054", "In 0.000 -0.032 -4.226", "In -2.160 3.020 2.019", "In 2.159 3.019 2.019", "In 0.000 -0.004 4.239", "In 4.272 0.029 0.002", "In -4.272 0.029 0.002", "In -2.114 -3.019 -2.199", "In 2.114 -3.019 -2.199", "In 2.161 3.015 -2.162", "In -2.161 3.015 -2.162"]}, "run_times": ["r²SCAN relaxation of the perfect crystal, in the DFT code (2 atoms): 10 s on 8 vCPUs (AMD EPYC).", "a search of a boundary's structures on the learned potential PET-MAD (32 atoms): 30 s on 16 vCPUs (AMD EPYC).", "r²SCAN relaxation of a fault, with single points of it and of the perfect crystal, in the DFT code (32 atoms): 606 s on 16 vCPUs (AMD EPYC 9755).", "a search of a guest's sites and forms on the learned potential PET-MAD (128 atoms): 52 s on 16 vCPUs (Intel Xeon).", "r²SCAN runs of the wide cell without a guest, in the DFT code, 2 runs (128 atoms): 24 to 507 s each on 16 vCPUs (Intel Xeon).", "r²SCAN relaxation and single point of a guest at one site, in the DFT code, 4 runs (128 atoms): 252 to 515 s each on 16 vCPUs (AMD EPYC, Intel Xeon).", "HSE06 single points on r²SCAN's structures, in the DFT code (128 atoms): 2,048 s on 32 vCPUs (AMD EPYC 9755).", "PBEsol search for the perfect crystal's volume, in the DFT code (2 atoms): 4 s on 8 vCPUs (AMD EPYC).", "PBEsol single points on r²SCAN's structures, in the DFT code, 3 runs (128 atoms): 176 to 373 s each on 16 vCPUs (Intel Xeon, Intel Xeon 6975P-C)."]}